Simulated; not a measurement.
{"series": "Pairs of Ti on a site of Hf with a defect on a site of O in zircon-type HfSiO4, at the charge +1", "what_changes": "the partner", "about": "These values are gathered from the members' own records, and the series may have further members that aren't given here. A pair of members is compared in the methods that have both. The methods disagree on it if two put it in opposite orders, each by more than any stated margin, and it's otherwise too close to tell if one is within that margin. Signs are counted likewise. A percentage is null where the mean size is within the margin. Agreement between methods doesn't show that they're right.", "quantities": [{"quantity": "the relaxation volume with the Fermi level tied to the conduction band's edge, in Å³", "methods_and_checks": ["Plane-wave PAW DFT, from supercells' stresses, with each method on its own lattice. Against measurements, and as a share of their mean size, HSE06 missed the volumes of 12 dopants in Si, Ge, GaAs and diamond by 20% on average, the pressure shifts of 16 levels in Si, Ge, GaAs and InP by 19%, and the traceless dipoles of 6 defects in Si and diamond by 26%, with every clear sign right. Most of those levels' shifts are largely the band's own. No other host was checked, and so no oxide or nitride."], "members": [{"member": "F on a site of O", "HSE06": -1.7, "DD-r²SCAN": -1.9, "r²SCAN": -1.3}, {"member": "N on a site of O", "HSE06": 0.8, "DD-r²SCAN": 0.3, "r²SCAN": 0.8}, {"member": "a vacancy of O", "HSE06": 3.9, "DD-r²SCAN": 3.6, "r²SCAN": 3.4}], "agreement": {"margin": 0.7, "all methods": {"on_each_member's_sign": {"agree": 2, "disagree": 0, "too_close_to_tell": 1}, "on_each_pair's_order": {"agree": 3, "disagree": 0}}, "DD-r²SCAN against HSE06": {"on_each_member's_sign": {"agree": 2, "disagree": 0, "too_close_to_tell": 1}, "on_each_pair's_order": {"agree": 3, "disagree": 0}, "mean_difference": -0.333, "mean_absolute_difference_as_percent_of_the_mean_size": 15.6, "mean_absolute_difference_in_changes_between_members_as_percent_of_their_mean_size": 5.4}, "r²SCAN against HSE06": {"on_each_member's_sign": {"agree": 3, "disagree": 0}, "on_each_pair's_order": {"agree": 3, "disagree": 0}, "mean_difference": -0.0333, "mean_absolute_difference_as_percent_of_the_mean_size": 14.1, "mean_absolute_difference_in_changes_between_members_as_percent_of_their_mean_size": 16.1}}}]}